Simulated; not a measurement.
{"formula": "FrAs4O6Cl", "space_group": "P6/mmm", "property": "effective masses", "method": {"name": "r²SCAN+rVV10 without spin–orbit coupling or phonons, as the bare bands' conductivity masses, averaged over each edge's carriers at 300 K", "program": "The DFT code and BoltzTraP2 26.3.1", "known_error": "In our tests against HSE06 with spin–orbit coupling, r²SCAN's mean masses were 8% off for the electrons of 12 semiconductors and 13% off for the holes of nine, which were mostly too light."}, "notes": ["A carrier's mass is the harmonic mean over directions.", "The distance to the next band is the least at one k-point, among the states within 0.1 eV of the edge.", "Values are capped at 50 mₑ. A heavier mass is only rough, and the interpolation's noise can make it far too light.", "The remaining notes are on the crystal's structure and ground state.", "Nearly all the compounds of Fr from which the hull is built are copies of like elements' compounds, so a missing competing phase is likelier than usual.", "The gap in r²SCAN+rVV10 is typically 20 to 30% too narrow, by our tests."], "values": {"electron_mass_mₑ": 0.51, "electron_masses_by_direction_mₑ": {"in the ab plane": 0.39, "along c": 1.2}, "electron_density_of_states_mass_mₑ": 0.53, "effective_density_of_conduction_states_at_300_K_per_cm3": 9.8e+18, "conduction_bottom_at": "Γ", "distance_to_the_next_conduction_band_eV": 0.15, "hole_mass_mₑ": 1.5, "hole_masses_by_direction_mₑ": {"in the ab plane": 1.0, "along c": "over 50"}, "hole_density_of_states_mass_mₑ": 4.9, "effective_density_of_valence_states_at_300_K_per_cm3": 2.7e+20, "valence_top_at": "M", "distance_to_the_next_valence_band_eV": 0.22}, "structure": {"cell": {"a": 5.261, "c": 9.635}, "sites": [["Fr", "1a", 0, 0, 0], ["As", "4h", "1/3", "2/3", 0.3124], ["O", "6i", 0.5, 0, 0.2114], ["Cl", "1b", 0, 0, 0.5]], "relaxed_in": "r²SCAN+rVV10", "starting_structure": "a guess, made by putting other elements into another crystal's structure, with its cell estimated from like compounds, by learned potentials and a fit to DFT's volumes"}, "ground_state": {"method": "r²SCAN+rVV10", "program": "dft", "energy_above_hull_meV_per_atom": 0, "magnetic_order": "none"}, "notes_on_the_results": {"notes": ["Holes, whose edge lies at M: 1.02 mₑ in the ab plane and 57 along c, with a harmonic mean of 1.51. Their density-of-states mass, with all bands and valleys, is 4.86 mₑ. At the edge's own wavevector, the next band lies 0.43 eV lower. Among the states within 0.1 eV of the edge, that vertical distance falls to about 0.22 eV."]}, "run_times": {"this_property": ["r²SCAN+rVV10 single point with band energies (12 atoms, 75 k-points, bands at 30 k-points): 30 s on 4 vCPUs (Intel Xeon).", "r²SCAN+rVV10 single point with band energies, 4 runs (12 atoms, 75 k-points): from 7 s (bands at 142 k-points) to 25 s (bands at 320 k-points) on 16 vCPUs, summing to 54 s.", "BoltzTraP2, band interpolation and Boltzmann transport (12 atoms, 7 bands, 304 irreducible k-points): 8 s on 4 vCPUs (AMD EPYC).", "Together these used 17 vCPU-minutes."]}}